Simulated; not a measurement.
{"series": "Adsorption of CF2 on bare TiO₂ and SrTiO₃", "what_changes": "the form and face", "about": "These values are gathered from the members' own records, and the series may have further members that aren't given here. A pair of members is compared in the methods that have both. The methods disagree on it if two put it in opposite orders, each by more than any stated margin, and it's otherwise too close to tell if one is within that margin. Signs are counted likewise. A percentage is null where the mean size is within the margin. Agreement between methods doesn't show that they're right.", "quantities": [{"quantity": "adsorption energy, in eV", "methods_and_checks": ["Plane-wave PAW DFT, with one adsorbate in a periodic slab's cell. A learned potential proposed the poses, r²SCAN+rVV10 relaxed the best, and the other functionals took its lowest structure, which they relaxed again on metals and left as it was elsewhere, so another form may be lower in them. Each value is for the lowest structure found in which the adsorbate stays whole, counted from the clean slab and the free adsorbate, and is negative for binding. A member that reacted in every start, or in effect in its lowest structure, is missing. Reactions weren't searched for and no barrier was calculated, so a member with no remark on a lower product may be only metastable too. Members can also differ in their cell, as each one's coverage shows, and unlike surfaces in their slab's thickness and in how fully they're ended."], "members": [{"member": "bare rutile TiO₂(110)", "note": "0.9 per nm²; C bonded to the surface's Ti at 2.21 Å; its class is unchecked against measurements", "r²SCAN+rVV10": -1.66, "rev-vdW-DF2": -1.44, "RPBE-D3": -1.09, "HSE06-D3": -1.63, "ωB97M-V": -1.43}, {"member": "bare anatase TiO₂(101)", "note": "0.9 per nm²; C bonded to the surface's Ti at 2.09 Å; the search also met a lower product of a reaction, at -2.41 eV in r²SCAN+rVV10; its class is unchecked against measurements", "r²SCAN+rVV10": -1.61, "rev-vdW-DF2": -1.41, "RPBE-D3": -1.14, "HSE06-D3": -1.65, "ωB97M-V": -1.36}, {"member": "bare anatase TiO₂(001)", "note": "0.8 per nm²; C bonded to the surface's Ti at 2.20 Å, with 1 Ti–O bond of the slab opened; counted from a metastable form of the clean slab; the search also met a lower product of a reaction, at -3.68 eV in r²SCAN+rVV10; its class is unchecked against measurements", "r²SCAN+rVV10": -2.94, "rev-vdW-DF2": -2.65, "RPBE-D3": -2.36, "HSE06-D3": -3.01, "ωB97M-V": -2.66}, {"member": "bare tetragonal SrTiO₃(001), TiO₂-ended", "note": "0.8 per nm²; C bonded to the surface's Ti at 2.11 Å; the search also met a lower product of a reaction, at -3.61 eV in r²SCAN+rVV10; its class is unchecked against measurements", "r²SCAN+rVV10": -2.25, "rev-vdW-DF2": -1.99, "RPBE-D3": -1.75, "HSE06-D3": -2.35, "ωB97M-V": -2.13}, {"member": "bare tetragonal SrTiO₃(001), SrO-ended", "note": "0.8 per nm²; C bonded to the surface's O at 1.31 Å, with 1 C–F bond much stretched; the search also met a lower product of a reaction, at -4.96 eV in r²SCAN+rVV10; its class is unchecked against measurements; its own record has a doubt", "r²SCAN+rVV10": -3.04, "rev-vdW-DF2": -2.87, "RPBE-D3": -2.76, "HSE06-D3": -2.95, "ωB97M-V": -2.88}], "agreement": {"margin": 0.05, "all methods": {"on_each_member's_sign": {"agree": 5, "disagree": 0}, "on_each_pair's_order": {"agree": 8, "disagree": 1, "too_close_to_tell": 1}}, "rev-vdW-DF2 against r²SCAN+rVV10": {"on_each_member's_sign": {"agree": 5, "disagree": 0}, "on_each_pair's_order": {"agree": 9, "disagree": 0, "too_close_to_tell": 1}, "mean_difference": 0.228, "mean_absolute_difference_as_percent_of_the_mean_size": 9.9, "mean_absolute_difference_in_changes_between_members_as_percent_of_their_mean_size": 7.2}, "RPBE-D3 against r²SCAN+rVV10": {"on_each_member's_sign": {"agree": 5, "disagree": 0}, "on_each_pair's_order": {"agree": 9, "disagree": 0, "too_close_to_tell": 1}, "mean_difference": 0.48, "mean_absolute_difference_as_percent_of_the_mean_size": 20.9, "mean_absolute_difference_in_changes_between_members_as_percent_of_their_mean_size": 16.9}, "HSE06-D3 against r²SCAN+rVV10": {"on_each_member's_sign": {"agree": 5, "disagree": 0}, "on_each_pair's_order": {"agree": 8, "disagree": 1, "too_close_to_tell": 1}, "mean_difference": -0.018, "mean_absolute_difference_as_percent_of_the_mean_size": 2.9, "mean_absolute_difference_in_changes_between_members_as_percent_of_their_mean_size": 11.6}, "ωB97M-V against r²SCAN+rVV10": {"on_each_member's_sign": {"agree": 5, "disagree": 0}, "on_each_pair's_order": {"agree": 9, "disagree": 0, "too_close_to_tell": 1}, "mean_difference": 0.208, "mean_absolute_difference_as_percent_of_the_mean_size": 9.0, "mean_absolute_difference_in_changes_between_members_as_percent_of_their_mean_size": 9.9}}}]}